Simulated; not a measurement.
{"material": "Cmcm BaPd(111) on Pnma MoO₃(100)", "family": "metals on semiconductors and insulators", "design": {"substrate": "MoO3", "film": "BaPd", "fit": 1}, "method": "One abrupt interface between two stoichiometric slabs in vacuum, at 0 K, with the film strained to the substrate. Indices are on the axes of each space group's standard setting. Each crystal was relaxed beforehand in r²SCAN+rVV10 in VASP. The learned potential PET-MAD ranked its faces and endings, and with D3 chose the arrangement, and but for magnetic metals and some other magnets set the film's thinning and inner displacements and each slab's far face, which DFT holds as they are. r²SCAN+rVV10 in our DFT code (PAW, 480 eV, dipole correction) relaxed up to 6 Å on each side of the interface, and the same atoms of each slab alone, for up to three pairs of endings. The values are those of the pair with the highest work of separation less the cost of its two cuts, which is the potential's less what the bare slabs gain in DFT. Band edges are those of the unstrained bulk crystals in HSE06, plus any spin–orbit shift from r²SCAN in VASP, lined up by the atoms' potentials in each slab's middle, and followed to the interface along any field there.", "check_against_measurements": {"summary": "The barriers were compared with published measurements on 249 pairs, whatever face was measured and with a pair's two barriers related by its measured gap, and were 0.45 eV off for electrons and 0.53 for holes (root mean square), with the largest misses on wide gaps. Their differences between two substrates under one metal beat predicting none, though for electrons only narrowly without the gaps of over 5 eV, but those between two metals on one substrate didn't: they were 0.44 eV off against 0.38, though 70% of those measured at 0.2 eV or more had the right sign. The works were compared with those of 62 pairs, mostly from liquid drops on ceramics or glass and then raised by 28% (the median by which the solid metals' calculated surface energies exceed their liquids' measured surface tensions), and were 0.76 J/m² too high on average, most of all on nitrides, SiC and diamond, and their differences were worse than predicting none (1.04 against 0.54 J/m²). The dipole is unchecked. Where two metals' barriers were calculated to differ by 0.65 eV or more, the measured difference was typically a third of that, so a ranking of metals is the calculation's, and may not hold in real contacts. The 25 electron barriers that were calculated at 0.6 eV or less, with 1.5 eV or more for holes, were 0.5 eV too low on average. About a fifth of the library was added after this comparison: most of its magnets, ordered alloys and semimetals, every crystal of over 24 atoms, and those with Pr, Nd or a noble gas. Eleven electron barriers with those metals, seven of them Cr's, were then 0.77 eV off, or 0.43 without Cr on BN, which was 2.2 eV too low. Three more were stopped unfinished.", "properties": {"electron barrier": {"bar": "missed, with an error in a change of substrate of 0.63 eV, against a bar of 0.40 and 1.31 for predicting no change", "least_change_taken_as_resolved": "0.65 eV"}, "hole barrier": {"bar": "missed, with an error in a change of substrate of 0.80 eV, against a bar of 0.40 and 1.71 for predicting no change", "least_change_taken_as_resolved": "0.8 eV"}}, "failed": {"a barrier's change between two metals on one substrate": "an error of 0.44 eV, against a bar of 0.40 and 0.38 for predicting no change", "work of separation": "an error in a change of 1.04 J/m², against a bar of 0.45 and 0.54 for predicting no change"}}, "known_limit": "Against measurements of liquid metals on crystals with a gap, this method's works of separation did worse than predicting no change. They are those of ideal, clean faces, and can be many times the measured ones, above all on diamond, SiC and nitrides.", "warnings": ["Nothing tests how far the two crystals would react in time, or whether this interface could be grown. Other faces, endings or oxygen contents can give very different values."], "caution": "Some of these results are doubtful; see the notes after them.", "substrate": {"formula": "MoO3", "space_group": "Pnma", "lattice_lengths_A": [13.616, 3.687, 3.901], "face": "(100)", "cells_in_the_ending": 1, "outer_planes_before_relaxing": "O, MoO at 1.8 Å, O at 2.2 Å", "on_the_relaxed_bare_face": "each element's outermost atom lies at a depth of 0.0 Å for O and 1.7 Å for Mo", "hse06_gap_eV": 3.2, "r2scan_rvv10_gap_without_spin_orbit_coupling_eV": 2.25, "spin_orbit_coupling_included": true, "bare_ionisation_energy_eV": 9.53, "bare_electron_affinity_eV": 6.33}, "film": {"formula": "BaPd", "space_group": "Cmcm", "lattice_lengths_A": [4.395, 11.812, 4.611], "face": "(111)", "cells_in_the_ending": 1, "outer_planes_before_relaxing": "BaPd, BaPd at 1.0 Å", "on_the_relaxed_bare_face": "each element's outermost atom lies at a depth of 0.0 Å for Ba and 0.2 Å for Pd", "note": "The lattice lengths are the unstrained crystal's, and the bare levels the strained film's.", "bare_work_function_eV": 2.67}, "fit": "3 cells of BaPd(111) on 8 of MoO₃(100), with [11-2] along [001], in 115.1 Å² and 240 atoms; the film is strained by +0.1% and −1.7% in the plane and +0.9% along its normal", "values": {"electron_barrier_eV": 0.18, "hole_barrier_eV": 3.03, "work_of_separation_J_per_m2": 2.72, "shortest_distance_across_A": 2.13, "interface_dipole_eV": -3.84}, "standard_errors": {"electron_barrier_eV": 0.2, "hole_barrier_eV": 0.2, "interface_dipole_eV": 0.2}, "definitions": {"electron_barrier_eV": "The substrate's conduction edge less the Fermi level.", "hole_barrier_eV": "The Fermi level less the substrate's valence edge.", "work_of_separation_J_per_m2": "The energy to part the interface into two relaxed slabs, with the film still strained.", "shortest_distance_across_A": "The shortest distance between an atom of the substrate and one of the film.", "interface_dipole_eV": "How far joining raises the film's levels against the substrate's, from where a common vacuum level puts them.", "standard_errors": "Rough allowances for tied endings, a field in a slab, charge in r²SCAN's bands or a semimetal's gap on the k-mesh. They aren't statistical, and leave out the method's own error."}, "search": ["the learned potential PET-MAD, with D3's dispersion, relaxed 32 placings, and has a work of separation of 2.51 J/m² for this one", "MoO₃ ends, before relaxing and in one cell of its face, in O, MoO at 1.8 Å, O at 2.2 Å", "BaPd ends, before relaxing and in one cell of its face, in BaPd, BaPd at 1.0 Å"], "other_endings": [], "bonding": "shortest distance across 2.13 Å (Pd–O, the film's atom first); contacts within 1.17 times their covalent radii and 0.7 Å of both atoms' shortest: Pd–O 5.2 per nm² at 2.13–2.26 Å, Ba–O 38.2 per nm² at 2.59–2.97 Å, Ba–Mo 2.6 per nm² at 3.36–3.39 Å", "structure": {"cell_A": [[0.0, 7.803, 0.0], [-14.747, -3.901, 0.0], [0.0, 0.0, 44.8]], "symbols": "O Mo O O O O Mo O O Mo O O O O Mo O O Mo O O O O Mo O O Mo O O O O Mo O O Mo O O O O Mo O O Mo O O O O Mo O O Mo O O O O Mo O O Mo O O O O Mo O O Mo O O O O Mo O O Mo O O O O Mo O O Mo O O O O Mo O O Mo O O O O Mo O O Mo O O O O Mo O O Mo O O O O Mo O O Mo O O O O Mo O O Mo O O O O Mo O O Mo O O O O Mo O O Mo O O O O Mo O O Mo O O O O Mo O O Mo O O O O Mo O O Mo O O O O Mo O O Mo O O O O Mo O O Mo O O O O Mo O O Mo O O O O Mo O Pd Ba Ba Pd Pd Ba Ba Pd Pd Ba Ba Pd Pd Ba Ba Pd Pd Ba Ba Pd Pd Ba Ba Pd Pd Ba Ba Pd Pd Ba Ba Pd Pd Ba Ba Pd Pd Ba Ba Pd Pd Ba Ba Pd Pd Ba Ba Pd", "substrate_atoms": 192, "positions_from_the_learned_potential_A": [[-10.14, 0.11, 6.94], [-10.14, 0.28, 8.6], [-10.14, 2.02, 8.81], [-8.3, -0.02, 9.14], [-10.14, 3.9, 10.97], [-8.3, 1.88, 11.27], [-8.3, 3.61, 11.5], [-8.3, 3.77, 13.17], [-10.14, 1.82, 13.76], [-10.14, 1.65, 15.43], [-10.14, 3.82, 15.65], [-8.3, 1.95, 15.96], [-10.14, 1.95, 17.78], [-8.3, 0.08, 18.09], [-8.3, 2.25, 18.31], [-8.3, 2.08, 19.98], [-10.14, 0.13, 20.57], [-10.14, 0.27, 22.23], [-10.16, 2.03, 22.48], [-8.3, 0.01, 22.75], [-10.04, 3.94, 24.74], [-8.29, 1.91, 24.86], [-8.22, 3.74, 25.03], [-8.07, 3.6, 26.82], [-10.14, 4.01, 6.94], [-10.14, 4.18, 8.6], [-10.14, -1.89, 8.81], [-8.3, 3.89, 9.14], [-10.14, 0.0, 10.97], [-8.3, -2.02, 11.27], [-8.3, -0.29, 11.5], [-8.3, -0.13, 13.17], [-10.14, -2.08, 13.76], [-10.14, -2.25, 15.43], [-10.14, -0.08, 15.65], [-8.3, -1.95, 15.96], [-10.14, -1.95, 17.78], [-8.3, 3.98, 18.09], [-8.3, -1.65, 18.31], [-8.3, -1.82, 19.98], [-10.14, 4.04, 20.57], [-10.14, 4.17, 22.23], [-10.24, -1.88, 22.44], [-8.31, 3.97, 22.79], [-10.07, -0.03, 24.61], [-8.23, -1.96, 25.31], [-8.26, -0.09, 25.06], [-8.23, 0.18, 26.83], [-6.45, 0.11, 6.94], [-6.45, 0.28, 8.6], [-6.46, 2.02, 8.81], [-4.61, -0.02, 9.14], [-6.46, 3.9, 10.97], [-4.61, 1.88, 11.27], [-4.61, 3.61, 11.5], [-4.61, 3.77, 13.17], [-6.45, 1.82, 13.76], [-6.45, 1.65, 15.43], [-6.45, 3.82, 15.65], [-4.61, 1.95, 15.96], [-6.45, 1.95, 17.78], [-4.61, 0.08, 18.09], [-4.61, 2.25, 18.31], [-4.61, 2.08, 19.98], [-6.45, 0.13, 20.57], [-6.43, 0.32, 22.22], [-6.36, 2.07, 22.46], [-4.55, 0.04, 22.91], [-6.48, 4.0, 24.44], [-4.69, 2.0, 24.95], [-4.71, 3.92, 25.14], [-4.82, 3.78, 26.94], [-6.45, 4.01, 6.94], [-6.45, 4.18, 8.6], [-6.46, 5.92, 8.81], [-4.61, 3.89, 9.14], [-6.46, 0.0, 10.97], [-4.61, 5.78, 11.27], [-4.61, -0.29, 11.5], [-4.61, -0.13, 13.17], [-6.45, 5.72, 13.76], [-6.45, 5.55, 15.43], [-6.45, -0.08, 15.65], [-4.61, 5.85, 15.96], [-6.45, 5.85, 17.78], [-4.61, 3.98, 18.09], [-4.61, 6.15, 18.31], [-4.61, 5.99, 19.98], [-6.45, 4.04, 20.57], [-6.43, 4.24, 22.23], [-6.41, 5.98, 22.44], [-4.56, 3.99, 22.87], [-6.51, -0.06, 24.44], [-4.68, 5.9, 25.28], [-4.72, 0.07, 25.13], [-4.99, 0.21, 26.95], [-2.77, 0.11, 6.94], [-2.77, 0.28, 8.6], [-2.77, 2.02, 8.81], [-0.93, -0.02, 9.14], [-2.77, 3.9, 10.97], [-0.93, 1.88, 11.27], [-0.92, 3.61, 11.5], [-0.92, 3.77, 13.17], [-2.77, 1.82, 13.76], [-2.77, 1.65, 15.43], [-2.77, 3.82, 15.65], [-0.92, 1.95, 15.96], [-2.77, 1.95, 17.78], [-0.92, 0.08, 18.09], [-0.92, 2.25, 18.31], [-0.92, 2.08, 19.98], [-2.77, 0.13, 20.57], [-2.76, 0.26, 22.23], [-2.72, 2.02, 22.48], [-0.92, 0.03, 23.0], [-2.86, 3.9, 24.98], [-0.94, 1.95, 25.15], [-0.95, 3.93, 25.07], [-0.97, 3.88, 27.03], [-2.77, 4.01, 6.94], [-2.77, 4.18, 8.6], [-2.77, 5.92, 8.81], [-0.93, 3.89, 9.14], [-2.77, 0.0, 10.97], [-0.93, 5.78, 11.27], [-0.92, 7.51, 11.5], [-0.92, -0.13, 13.17], [-2.77, 5.72, 13.76], [-2.77, 5.55, 15.43], [-2.77, -0.08, 15.65], [-0.92, 5.85, 15.96], [-2.77, 5.85, 17.78], [-0.92, 3.98, 18.09], [-0.92, 6.15, 18.31], [-0.92, 5.99, 19.98], [-2.77, 4.04, 20.57], [-2.77, 4.17, 22.21], [-2.71, 5.94, 22.46], [-0.92, 3.93, 22.96], [-2.86, 0.03, 25.09], [-0.92, 5.85, 25.11], [-0.95, -0.03, 25.11], [-0.96, 0.03, 27.09], [-13.83, 4.01, 6.94], [-13.83, -3.62, 8.6], [-13.83, -1.89, 8.81], [-11.99, 3.89, 9.14], [-13.83, 0.0, 10.97], [-11.99, -2.02, 11.27], [-11.98, -0.29, 11.5], [-11.98, -0.13, 13.17], [-13.83, -2.08, 13.76], [-13.83, -2.25, 15.43], [-13.83, -0.08, 15.65], [-11.98, -1.95, 15.96], [-13.83, -1.95, 17.78], [-11.98, 3.98, 18.09], [-11.98, -1.65, 18.31], [-11.98, -1.82, 19.98], [-13.83, 4.04, 20.57], [-13.84, 4.14, 22.23], [-13.86, -1.88, 22.46], [-12.01, 3.95, 22.96], [-13.78, 0.05, 25.08], [-11.96, -1.95, 25.09], [-11.91, -0.02, 25.12], [-11.78, 0.01, 27.01], [-13.83, 0.11, 6.94], [-13.83, 0.28, 8.6], [-13.83, 2.02, 8.81], [-11.99, -0.02, 9.14], [-13.83, 3.9, 10.97], [-11.99, 1.88, 11.27], [-11.98, 3.61, 11.5], [-11.98, 3.77, 13.17], [-13.83, 1.82, 13.76], [-13.83, 1.65, 15.43], [-13.83, 3.82, 15.65], [-11.98, 1.95, 15.96], [-13.83, 1.95, 17.78], [-11.98, 0.08, 18.09], [-11.98, 2.25, 18.31], [-11.98, 2.08, 19.98], [-13.83, 0.13, 20.57], [-13.82, 0.24, 22.22], [-13.88, 2.02, 22.49], [-12.02, 0.04, 22.95], [-13.79, 3.92, 25.09], [-11.88, 1.96, 25.17], [-11.91, 3.95, 25.09], [-11.78, 3.92, 27.03], [-11.36, 2.42, 37.64], [-9.31, 4.9, 37.86], [-8.48, 1.02, 37.14], [-6.49, 3.55, 36.88], [-8.57, 3.44, 34.97], [-11.48, 2.11, 34.64], [-10.59, -1.74, 34.05], [-8.61, 0.83, 33.83], [-10.37, 0.74, 31.64], [-8.58, 3.41, 31.55], [-12.59, 3.07, 30.87], [-10.38, -1.9, 31.06], [-6.37, 3.59, 29.38], [-9.98, 1.98, 27.41], [-8.4, -2.05, 27.91], [-11.27, 4.75, 28.93], [-6.45, -1.49, 37.64], [-4.4, 1.0, 37.86], [-3.56, 4.92, 37.14], [-1.57, -0.35, 36.88], [-3.65, -0.46, 34.97], [-6.57, 6.01, 34.64], [-5.67, 2.16, 34.05], [-3.7, 4.73, 33.83], [-5.49, 4.76, 31.65], [-3.61, -0.65, 31.58], [-7.47, -0.34, 30.96], [-5.46, 2.04, 31.29], [-0.94, -0.1, 29.25], [-3.79, 5.91, 27.79], [-2.81, 1.96, 27.17], [-5.39, 0.91, 28.98], [-1.53, 2.42, 37.64], [-14.23, 1.0, 37.86], [-13.39, -2.88, 37.14], [-11.4, -0.35, 36.88], [-13.49, -0.46, 34.97], [-1.65, 2.11, 34.64], [-0.76, 6.06, 34.05], [-13.53, -3.07, 33.83], [-0.59, 0.69, 31.8], [-13.5, -0.77, 31.37], [-2.65, 3.11, 31.03], [-0.77, 5.87, 31.18], [-11.29, -0.12, 29.27], [-13.73, -1.91, 27.2], [-13.82, 2.0, 27.12], [-0.99, 4.5, 29.06]], "relaxed_positions_A": [[-10.14, 0.11, 6.94], [-10.14, 0.28, 8.6], [-10.14, 2.02, 8.81], [-8.3, -0.02, 9.14], [-10.14, 3.9, 10.97], [-8.3, 1.88, 11.27], [-8.3, 3.61, 11.5], [-8.3, 3.77, 13.17], [-10.14, 1.82, 13.76], [-10.14, 1.65, 15.43], [-10.14, 3.82, 15.65], [-8.3, 1.95, 15.96], [-10.14, 1.95, 17.78], [-8.3, 0.08, 18.09], [-8.3, 2.25, 18.31], [-8.3, 2.08, 19.98], [-10.14, 0.13, 20.57], [-10.14, -0.04, 22.22], [-10.17, 2.08, 22.46], [-8.3, 0.14, 22.78], [-10.06, 4.15, 24.53], [-8.45, 2.07, 25.15], [-8.3, 4.01, 25.11], [-8.31, 4.03, 26.9], [-10.14, 4.01, 6.94], [-10.14, 4.18, 8.6], [-10.14, -1.89, 8.81], [-8.3, 3.89, 9.14], [-10.14, 0.0, 10.97], [-8.3, -2.02, 11.27], [-8.3, -0.29, 11.5], [-8.3, -0.13, 13.17], [-10.14, -2.08, 13.76], [-10.14, -2.25, 15.43], [-10.14, -0.08, 15.65], [-8.3, -1.95, 15.96], [-10.14, -1.95, 17.78], [-8.3, 3.98, 18.09], [-8.3, -1.65, 18.31], [-8.3, -1.82, 19.98], [-10.14, 4.04, 20.57], [-10.13, 3.86, 22.23], [-10.17, -1.83, 22.42], [-8.29, 4.02, 22.77], [-10.07, 0.01, 24.58], [-8.16, -1.83, 25.13], [-8.3, 0.11, 25.15], [-8.3, 0.1, 26.95], [-6.45, 0.11, 6.94], [-6.45, 0.28, 8.6], [-6.46, 2.02, 8.81], [-4.61, -0.02, 9.14], [-6.46, 3.9, 10.97], [-4.61, 1.88, 11.27], [-4.61, 3.61, 11.5], [-4.61, 3.77, 13.17], [-6.45, 1.82, 13.76], [-6.45, 1.65, 15.43], [-6.45, 3.82, 15.65], [-4.61, 1.95, 15.96], [-6.45, 1.95, 17.78], [-4.61, 0.08, 18.09], [-4.61, 2.25, 18.31], [-4.61, 2.08, 19.98], [-6.45, 0.13, 20.57], [-6.46, 0.31, 22.23], [-6.42, 2.09, 22.43], [-4.59, 0.13, 22.95], [-6.53, 3.91, 24.57], [-4.62, 2.06, 25.09], [-4.7, 3.98, 25.07], [-4.74, 4.03, 26.97], [-6.45, 4.01, 6.94], [-6.45, 4.18, 8.6], [-6.46, 5.92, 8.81], [-4.61, 3.89, 9.14], [-6.46, 0.0, 10.97], [-4.61, 5.78, 11.27], [-4.61, -0.29, 11.5], [-4.61, -0.13, 13.17], [-6.45, 5.72, 13.76], [-6.45, 5.55, 15.43], [-6.45, -0.08, 15.65], [-4.61, 5.85, 15.96], [-6.45, 5.85, 17.78], [-4.61, 3.98, 18.09], [-4.61, 6.15, 18.31], [-4.61, 5.99, 19.98], [-6.45, 4.04, 20.57], [-6.45, 4.2, 22.23], [-6.42, 5.99, 22.46], [-4.59, 4.04, 22.95], [-6.54, 0.24, 24.58], [-4.78, 5.97, 25.14], [-4.7, 0.13, 25.05], [-4.79, 0.09, 26.98], [-2.77, 0.11, 6.94], [-2.77, 0.28, 8.6], [-2.77, 2.02, 8.81], [-0.93, -0.02, 9.14], [-2.77, 3.9, 10.97], [-0.93, 1.88, 11.27], [-0.92, 3.61, 11.5], [-0.92, 3.77, 13.17], [-2.77, 1.82, 13.76], [-2.77, 1.65, 15.43], [-2.77, 3.82, 15.65], [-0.92, 1.95, 15.96], [-2.77, 1.95, 17.78], [-0.92, 0.08, 18.09], [-0.92, 2.25, 18.31], [-0.92, 2.08, 19.98], [-2.77, 0.13, 20.57], [-2.77, 0.06, 22.22], [-2.75, 2.09, 22.49], [-0.92, 0.11, 22.98], [-2.82, 4.05, 24.98], [-0.91, 2.07, 25.05], [-0.91, 4.03, 24.99], [-0.92, 3.95, 26.98], [-2.77, 4.01, 6.94], [-2.77, 4.18, 8.6], [-2.77, 5.92, 8.81], [-0.93, 3.89, 9.14], [-2.77, 0.0, 10.97], [-0.93, 5.78, 11.27], [-0.92, 7.51, 11.5], [-0.92, -0.13, 13.17], [-2.77, 5.72, 13.76], [-2.77, 5.55, 15.43], [-2.77, -0.08, 15.65], [-0.92, 5.85, 15.96], [-2.77, 5.85, 17.78], [-0.92, 3.98, 18.09], [-0.92, 6.15, 18.31], [-0.92, 5.99, 19.98], [-2.77, 4.04, 20.57], [-2.77, 3.96, 22.22], [-2.75, 5.99, 22.49], [-0.91, 4.04, 22.97], [-2.82, 0.09, 25.02], [-0.92, 5.99, 25.13], [-0.92, 0.14, 25.0], [-0.91, 0.16, 27.07], [-13.83, 4.01, 6.94], [-13.83, -3.62, 8.6], [-13.83, -1.89, 8.81], [-11.99, 3.89, 9.14], [-13.83, 0.0, 10.97], [-11.99, -2.02, 11.27], [-11.98, -0.29, 11.5], [-11.98, -0.13, 13.17], [-13.83, -2.08, 13.76], [-13.83, -2.25, 15.43], [-13.83, -0.08, 15.65], [-11.98, -1.95, 15.96], [-13.83, -1.95, 17.78], [-11.98, 3.98, 18.09], [-11.98, -1.65, 18.31], [-11.98, -1.82, 19.98], [-13.83, 4.04, 20.57], [-13.82, 4.14, 22.22], [-13.84, -1.83, 22.49], [-12.01, 4.03, 22.94], [-13.76, 0.18, 24.99], [-11.97, -1.82, 25.11], [-11.88, 0.12, 25.11], [-11.84, 0.15, 26.99], [-13.83, 0.11, 6.94], [-13.83, 0.28, 8.6], [-13.83, 2.02, 8.81], [-11.99, -0.02, 9.14], [-13.83, 3.9, 10.97], [-11.99, 1.88, 11.27], [-11.98, 3.61, 11.5], [-11.98, 3.77, 13.17], [-13.83, 1.82, 13.76], [-13.83, 1.65, 15.43], [-13.83, 3.82, 15.65], [-11.98, 1.95, 15.96], [-13.83, 1.95, 17.78], [-11.98, 0.08, 18.09], [-11.98, 2.25, 18.31], [-11.98, 2.08, 19.98], [-13.83, 0.13, 20.57], [-13.81, 0.24, 22.22], [-13.84, 2.08, 22.49], [-12.0, 0.13, 22.95], [-13.76, 4.0, 25.02], [-11.79, 2.09, 25.16], [-11.89, 4.08, 25.07], [-11.77, 4.02, 26.98], [-11.49, 2.43, 37.54], [-9.44, 4.91, 37.76], [-8.6, 1.04, 37.04], [-6.61, 3.57, 36.78], [-8.69, 3.46, 34.87], [-11.61, 2.12, 34.54], [-10.71, -1.73, 33.95], [-8.73, 0.84, 33.73], [-10.55, 0.83, 31.63], [-8.74, 3.42, 31.37], [-12.75, 3.2, 30.79], [-10.63, -1.8, 31.06], [-5.27, 3.68, 29.07], [-9.95, 2.09, 27.42], [-6.59, -1.87, 27.31], [-11.22, 4.83, 28.87], [-6.57, -1.47, 37.54], [-4.52, 1.01, 37.76], [-3.68, 4.94, 37.04], [-1.69, -0.33, 36.78], [-3.78, -0.44, 34.87], [-6.69, 6.03, 34.54], [-5.8, 2.17, 33.95], [-3.82, 4.75, 33.73], [-5.8, 4.71, 31.58], [-3.84, -0.73, 31.25], [-7.88, -0.46, 30.59], [-5.97, 2.06, 31.05], [-1.02, 0.39, 29.28], [-2.8, 6.01, 27.15], [-2.87, 2.06, 27.13], [-5.3, 0.8, 28.91], [-1.66, 2.43, 37.54], [-14.35, 1.01, 37.76], [-13.52, -2.86, 37.04], [-11.52, -0.33, 36.78], [-13.61, -0.44, 34.87], [-1.78, 2.12, 34.54], [-0.88, 6.07, 33.95], [-13.65, -3.06, 33.73], [-0.8, 0.77, 31.84], [-13.64, -0.71, 31.31], [-2.92, 3.12, 30.91], [-0.93, 6.04, 30.95], [-11.45, 0.05, 29.22], [-13.72, -1.81, 27.2], [-13.79, 2.12, 27.1], [-0.86, 4.31, 29.1]], "largest_force_eV_per_A": 0.081}, "notes_on_the_results": {"warnings": ["The Fermi level has reached r²SCAN's own conduction band, whose carriers hold it back, so the barriers are less sure. The edges are read just behind the relaxed atoms.", "The joined cell has rearranged, moving an atom of Ba in BaPd by 3.7 Å, and another search could end elsewhere.", "The crystals have begun to react or mix, and the values include that. These atoms have lost at least half of their shortest bonds to their own crystal, and are bonded to the other: 2 Ba of BaPd (from Pd to O).", "In the joined cell, through much of the slab of BaPd, some distances between neighbours have changed by about 0.4 Å beyond any strain, so it may no longer have the structure that is named."]}, "run_times": ["structure search with the learned potential PET-MAD and D3 (240 atoms): 776 s on 16 vCPUs (AMD EPYC).", "r²SCAN+rVV10 potentials and edges of a bulk crystal in our DFT code (16 atoms): 6 s on 16 vCPUs (AMD EPYC).", "HSE06 band edges of a bulk crystal in our DFT code (16 atoms): 13 s on 16 vCPUs (Intel Xeon).", "r²SCAN+rVV10 relaxation of a slab in our DFT code, 4 runs (48 to 240 atoms): 71 to 3,688 s each on 16 vCPUs (AMD EPYC, Intel Xeon).", "r²SCAN+rVV10 single point of a slab in our DFT code, 3 runs (48 to 240 atoms): 48 to 985 s each on 16 vCPUs (Intel Xeon)."]}